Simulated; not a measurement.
{"formula": "CsPaB2O6", "space_group": "Pmn2_1", "property": "orbital make-up of the electronic states", "method": {"name": "r²SCAN, with Löwdin's projections of the states", "program": "our DFT code", "known_error": "In our tests on 61 crystals, our DFT code and VASP agreed within 0.05 eV on a centre and 1 point on a share nine times in ten, but another choice of orbitals often changes a share by 10 to 60% of itself, and typically moves a centre by 0.1 eV, or by 0.3 for an early metal's d and 0.7 for a metal's p."}, "notes": ["Our DFT code projects the states on free atoms' orbitals, made orthogonal by Löwdin's method, and our own script averages over energy, so counts and shares are approximate.", "A shell's centre is the mean energy of the middle 80% of its filled states, over all its element's atoms, and its marks are the means around their 10% and 90% points. Its count includes its share of the bonds, so a formally empty shell has one too.", "What a shell has below the lowest energy that is counted, as in the 2s bands of N, O and F, is left out, so its count can be short.", "Energies are from the valence-band top, and states are counted down to −12 eV, or −17 for Cs 5p. A shell may have gaps between its marks, so its centre is a mean and needn't be a level. Weight in a distant band can pull a mark far out, and the centre too.", "In reality the 5f states of Pa are much changed by spin–orbit coupling and by correlation, which are left out, so their figures are only a rough guide.", "The shares of the highest filled and the lowest empty state are means over any states that are degenerate with them. Those within 0.3 eV can differ, since a flatter band nearby can outweigh that state.", "The rest of the states lies in shells that aren't named, such as most elements' outer s, or in no orbital, as between the atoms. Most metals' empty p shells aren't projected on, so their neighbours' counts and shares take in part of that weight.", "The empty d shell of Cs isn't projected on, so the other atoms' shares take in part of that weight.", "The d shell of Pa is wide enough to take in part of the neighbours' states, so its weight in the filled states can be too high.", "These states are calculated without spin–orbit coupling, which would split Cs 5p.", "The remaining notes are on the crystal's structure and ground state.", "Few compounds of Pa have been made, so a missing competing phase is likelier than usual.", "Where empty 5f levels set the gap, that in r²SCAN can be far narrower than a hybrid functional's, and we haven't tested it against measurement.", "With spin–orbit coupling a gap in r²SCAN is usually too narrow, so it needn't be nearer the real one than the gap without."], "structure": {"cell": {"a": 7.822, "b": 4.22, "c": 10.405}, "sites": [["Cs", "2a", 0, 0.0516, 0], ["Pa", "2a", 0, 0.3958, 0.3996], ["B", "4b", 0.1613, 0.5174, 0.6847], ["O", "2a", 0, 0.5377, 0.7426], ["O", "2a", 0, 0.8953, 0.3993], ["O", "4b", 0.1834, 0.4125, 0.5622], ["O", "4b", 0.2041, 0.3875, 0.2574]], "relaxed_in": "r²SCAN", "starting_structure": "a guess, made by putting other elements into another crystal's structure, and relaxing or resizing it with learned potentials"}, "values": {"filled_shells": {"Cs 5p": {"electrons_per_atom": 6.0, "centre_eV": -6.52, "lower_mark_eV": -6.8, "upper_mark_eV": -6.0}, "Pa 6d": {"electrons_per_atom": 1.6, "centre_eV": -3.14, "lower_mark_eV": -5.7, "upper_mark_eV": -1.4}, "Pa 5f": {"electrons_per_atom": 1.5, "centre_eV": -1.82, "lower_mark_eV": -4.1, "upper_mark_eV": -0.5}, "B 2p": {"electrons_per_atom": 1.0, "centre_eV": -4.29, "lower_mark_eV": -7.0, "upper_mark_eV": -2.5}, "O 2p": {"electrons_per_atom": 4.8, "centre_eV": -2.38, "lower_mark_eV": -5.7, "upper_mark_eV": -0.5}}, "shares_within_0.3_eV_of_the_valence_band_top_percent": {"O 2p": 88, "Pa 5f": 5, "Pa 6d": 1, "the rest": 6}, "shares_within_0.3_eV_of_the_conduction_band_bottom_percent": {"Pa 5f": 99}, "shares_of_the_highest_filled_state_percent": {"O 2p": 70, "Pa 5f": 19, "the rest": 11}, "shares_of_the_lowest_empty_state_percent": {"Pa 5f": 99}}, "ground_state": {"method": "r²SCAN", "program": "our DFT code", "energy_above_hull_meV_per_atom": 7, "magnetic_order": "none"}, "notes_on_the_results": {"notes": ["The highest energy at which Cs 5p holds most of the states is −6.21 eV, and the next band begins 0.30 eV above that."]}, "run_times": {"this_property": ["Our DFT code, r²SCAN single point with density of states (20 atoms, 72 k-points, 546-point k-mesh for the density of states): 1.8 min on 16 vCPUs (Intel Xeon)."]}}